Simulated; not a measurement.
{"formula": "Nb5AlP2", "space_group": "I4/mcm", "property": "Bader charges", "method": {"name": "r²SCAN, with Bader's analysis of the density", "program": "our DFT code", "known_error": "In our tests on over 100 crystals, our DFT code's and VASP's mean charges of an element differed by 0.01 e in the median, and by about 0.3 e at most, in perchlorates, where our DFT code's match a calculation with all the electrons."}, "notes": ["Sites are numbered by element in the order of the structure's list, and are given only where an element's atoms differ by 0.05 e or more.", "A Bader charge is not an oxidation state: in a salt it's usually smaller, and in an alloy it also counts how the atoms share the space.", "Our own script averages the atoms' charges, and gives any maximum of the density on a bond between two like atoms of a non-metal or metalloid to those atoms.", "Electrons between the atoms, as in an electride, count as an atom's unless the density has a maximum there."], "structure": {"cell": {"a": 6.629, "c": 11.722}, "sites": [["Nb", "4c", 0, 0, 0], ["Nb", "16l", 0.1591, 0.6591, 0.1434], ["Al", "4a", 0, 0, 0.25], ["P", "8h", 0.3624, 0.8624, 0]], "relaxed_in": "r²SCAN", "starting_structure": "a guess, made by putting other elements into another crystal's structure, and relaxing or resizing it with learned potentials"}, "values": {"mean_charges_e": {"Nb": 0.68, "Al": -0.47, "P": -1.47}, "charges_of_unlike_sites_e": {"Nb1": 0.74, "Nb2": 0.67}, "mean_basin_volumes_Å3": {"Nb": 15.9, "Al": 16.1, "P": 16.4}}, "ground_state": {"method": "r²SCAN", "program": "our DFT code", "energy_above_hull_meV_per_atom": 17, "magnetic_order": "none"}, "run_times": {"this_property": ["Our DFT code, r²SCAN single point with Bader charges (16 atoms, 432 k-points): 12 s on 16 vCPUs (AMD EPYC)."]}}